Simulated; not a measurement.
{"formula": "Mg6PdO8", "space_group": "Fm-3m", "property": "orbital make-up of the electronic states", "method": {"name": "r²SCAN, with Löwdin's projections of the states", "program": "our DFT code", "known_error": "In our tests on 61 crystals, our DFT code and VASP agreed within 0.05 eV on a centre and 1 point on a share nine times in ten, but another choice of orbitals often changes a share by 10 to 60% of itself, and typically moves a centre by 0.1 eV, or by 0.3 for an early metal's d and 0.7 for a metal's p."}, "notes": ["Our DFT code projects the states on free atoms' orbitals, made orthogonal by Löwdin's method, and our own script averages over energy, so counts and shares are approximate.", "A shell's centre is the mean energy of the middle 80% of its filled states, over all its element's atoms, and its marks are the means around their 10% and 90% points. Its count includes its share of the bonds, so a formally empty shell has one too.", "What a shell has below the lowest energy that is counted, as in the 2s bands of N, O and F, is left out, so its count can be short.", "Energies are from the valence-band top, and states are counted down to −12 eV. A shell may have gaps between its marks, so its centre is a mean and needn't be a level. Weight in a distant band can pull a mark far out, and the centre too.", "The shares of the highest filled and the lowest empty state are means over any states that are degenerate with them. Those within 0.3 eV can differ, since a flatter band nearby can outweigh that state.", "The rest of the states lies in shells that aren't named, such as most elements' outer s, or in no orbital, as between the atoms. Most metals' empty p shells aren't projected on, so their neighbours' counts and shares take in part of that weight.", "The remaining notes are on the crystal's structure and ground state.", "In our tests on compounds of Rh, Ir, Pd, Pt or Au with oxygen or a halogen, the gap in r²SCAN was typically 30 to 50% narrower than HSE06's, which may itself be too wide."], "values": {"filled_shells": {"Pd 4d": {"electrons_per_atom": 7.9, "centre_eV": -3.27, "lower_mark_eV": -5.2, "upper_mark_eV": -0.1}, "O 2p": {"electrons_per_atom": 5.3, "centre_eV": -2.17, "lower_mark_eV": -4.5, "upper_mark_eV": -0.5}}, "shares_within_0.3_eV_of_the_valence_band_top_percent": {"O 2p": 63, "Pd 4d": 34, "the rest": 3}, "shares_within_0.3_eV_of_the_conduction_band_bottom_percent": {"O 2p": 47, "Pd 4d": 44, "the rest": 9}, "shares_of_the_highest_filled_state_percent": {"O 2p": 60, "Pd 4d": 37, "the rest": 3}, "shares_of_the_lowest_empty_state_percent": {"Pd 4d": 46, "O 2p": 44, "the rest": 10}}, "structure": {"cell": {"a": 8.429}, "sites": [["Mg", "24d", 0, 0.25, 0.25], ["Pd", "4a", 0, 0, 0], ["O", "8c", 0.25, 0.25, 0.25], ["O", "24e", 0.2377, 0, 0]], "relaxed_in": "r²SCAN", "starting_structure": "a guess, made by putting other elements into another crystal's structure, and relaxing or resizing it with learned potentials"}, "ground_state": {"method": "r²SCAN", "program": "our DFT code", "energy_above_hull_meV_per_atom": 0, "magnetic_order": "none"}, "run_times": {"this_property": ["Our DFT code, r²SCAN single point with density of states (15 atoms, 5×5×5 k-mesh, 12×12×12 k-mesh for the density of states): 7 s on 16 vCPUs (AMD EPYC)."]}}